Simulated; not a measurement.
{"series": "The (110) films of Nb3Al (A15) with both faces ending in Nb that, as cut, lies 0.92 Å above the next layer, of Al", "what_changes": "the thickness", "about": "These values are gathered from the members' own records, and the series may have further members that aren't given here. A pair of members is compared in the methods that have both. The methods disagree on it if two put it in opposite orders, each by more than any stated margin, and it's otherwise too close to tell if one is within that margin. Signs are counted likewise. A percentage is null where the mean size is within the margin. Agreement between methods doesn't show that they're right.", "quantities": [{"quantity": "the ballistic conductance per area along [001], in 1/(fΩ m²)", "methods_and_checks": ["Plane-wave DFT in VASP, for perfect, free-standing cuts through the crystal, relaxed in r²SCAN in their shortest repeat, and scaled to each other method's lattice. PBEsol+SOC has spin–orbit coupling. Sizes are nominal. The ballistic conductance counts the open channels at 300 K, and isn't a resistivity. It hasn't been checked against measurements."], "members": [{"member": "0.64 nm, of Al4Nb10", "r²SCAN": 0.457, "PBEsol": 0.472, "RPBE": 0.476, "PBEsol+SOC": 0.44}, {"member": "1.01 nm, of Al6Nb16", "note": "It has moments in r²SCAN, unlike the bulk in these runs. r²SCAN tends to overestimate a metal's moments, so they may be too large or spurious. The methods differ by over half on the largest moment, which is part of their spread. In r²SCAN two starts ended in different states of the spins, and this is the lowest that we found.", "r²SCAN": 0.494, "PBEsol": 0.533, "RPBE": 0.532, "PBEsol+SOC": 0.504}], "agreement": {"margin": 0.03, "all methods": {"on_each_member's_sign": {"agree": 2, "disagree": 0}, "on_each_pair's_order": {"agree": 1, "disagree": 0}}, "PBEsol against r²SCAN": {"on_each_member's_sign": {"agree": 2, "disagree": 0}, "on_each_pair's_order": {"agree": 1, "disagree": 0}, "mean_difference": 0.027, "mean_absolute_difference_as_percent_of_the_mean_size": 5.7, "mean_absolute_difference_in_changes_between_members_as_percent_of_their_mean_size": 64.9}, "RPBE against r²SCAN": {"on_each_member's_sign": {"agree": 2, "disagree": 0}, "on_each_pair's_order": {"agree": 1, "disagree": 0}, "mean_difference": 0.0285, "mean_absolute_difference_as_percent_of_the_mean_size": 6.0, "mean_absolute_difference_in_changes_between_members_as_percent_of_their_mean_size": 51.4}, "PBEsol+SOC against r²SCAN": {"on_each_member's_sign": {"agree": 2, "disagree": 0}, "on_each_pair's_order": {"agree": 1, "disagree": 0}, "mean_difference": -0.0035, "mean_absolute_difference_as_percent_of_the_mean_size": 2.8, "mean_absolute_difference_in_changes_between_members_as_percent_of_their_mean_size": 73.0}}}, {"quantity": "the ballistic conductance per area along [1-10], in 1/(fΩ m²)", "methods_and_checks": ["Plane-wave DFT in VASP, for perfect, free-standing cuts through the crystal, relaxed in r²SCAN in their shortest repeat, and scaled to each other method's lattice. PBEsol+SOC has spin–orbit coupling. Sizes are nominal. The ballistic conductance counts the open channels at 300 K, and isn't a resistivity. It hasn't been checked against measurements."], "members": [{"member": "0.64 nm, of Al4Nb10", "r²SCAN": 0.488, "PBEsol": 0.494, "RPBE": 0.471, "PBEsol+SOC": 0.471}, {"member": "1.01 nm, of Al6Nb16", "note": "It has moments in r²SCAN, unlike the bulk in these runs. r²SCAN tends to overestimate a metal's moments, so they may be too large or spurious. The methods differ by over half on the largest moment, which is part of their spread. In r²SCAN two starts ended in different states of the spins, and this is the lowest that we found.", "r²SCAN": 0.594, "PBEsol": 0.663, "RPBE": 0.635, "PBEsol+SOC": 0.633}], "agreement": {"margin": 0.03, "all methods": {"on_each_member's_sign": {"agree": 2, "disagree": 0}, "on_each_pair's_order": {"agree": 1, "disagree": 0}}, "PBEsol against r²SCAN": {"on_each_member's_sign": {"agree": 2, "disagree": 0}, "on_each_pair's_order": {"agree": 1, "disagree": 0}, "mean_difference": 0.0375, "mean_absolute_difference_as_percent_of_the_mean_size": 6.9, "mean_absolute_difference_in_changes_between_members_as_percent_of_their_mean_size": 59.4}, "RPBE against r²SCAN": {"on_each_member's_sign": {"agree": 2, "disagree": 0}, "on_each_pair's_order": {"agree": 1, "disagree": 0}, "mean_difference": 0.012, "mean_absolute_difference_as_percent_of_the_mean_size": 5.4, "mean_absolute_difference_in_changes_between_members_as_percent_of_their_mean_size": 54.7}, "PBEsol+SOC against r²SCAN": {"on_each_member's_sign": {"agree": 2, "disagree": 0}, "on_each_pair's_order": {"agree": 1, "disagree": 0}, "mean_difference": 0.011, "mean_absolute_difference_as_percent_of_the_mean_size": 5.2, "mean_absolute_difference_in_changes_between_members_as_percent_of_their_mean_size": 52.8}}}, {"quantity": "the excess energy over the bulk and any surplus element, for the nominal surface, as a mean of both faces, in J/m²", "methods_and_checks": ["Plane-wave DFT in VASP, for perfect, free-standing cuts through the crystal, relaxed in r²SCAN in their shortest repeat, and scaled to each other method's lattice. PBEsol+SOC has spin–orbit coupling. Sizes are nominal. The ballistic conductance counts the open channels at 300 K, and isn't a resistivity. It hasn't been checked against measurements."], "members": [{"member": "0.64 nm, of Al4Nb10", "r²SCAN": 2.05, "PBEsol": 2.15, "RPBE": 1.77}, {"member": "1.01 nm, of Al6Nb16", "note": "It has moments in r²SCAN, unlike the bulk in these runs. r²SCAN tends to overestimate a metal's moments, so they may be too large or spurious. The methods differ by over half on the largest moment, which is part of their spread. In r²SCAN two starts ended in different states of the spins, and this is the lowest that we found.", "r²SCAN": 2.0, "PBEsol": 2.12, "RPBE": 1.74}], "agreement": {"margin": 0.03, "all methods": {"on_each_member's_sign": {"agree": 2, "disagree": 0}, "on_each_pair's_order": {"agree": 0, "disagree": 0, "too_close_to_tell": 1}}, "PBEsol against r²SCAN": {"on_each_member's_sign": {"agree": 2, "disagree": 0}, "on_each_pair's_order": {"agree": 0, "disagree": 0, "too_close_to_tell": 1}, "mean_difference": 0.11, "mean_absolute_difference_as_percent_of_the_mean_size": 5.4, "mean_absolute_difference_in_changes_between_members_as_percent_of_their_mean_size": 40.0}, "RPBE against r²SCAN": {"on_each_member's_sign": {"agree": 2, "disagree": 0}, "on_each_pair's_order": {"agree": 0, "disagree": 0, "too_close_to_tell": 1}, "mean_difference": -0.27, "mean_absolute_difference_as_percent_of_the_mean_size": 13.3, "mean_absolute_difference_in_changes_between_members_as_percent_of_their_mean_size": 40.0}}}]}